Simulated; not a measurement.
{"formula": "CuMn3Cr8Se16", "space_group": "R3m", "property": "magnetic ground state among collinear orders", "method": {"name": "r²SCAN", "program": "dft", "known_error": "On metals of V to Ni other than oxides and halides in our tests, it told rightly whether a magnet has a net moment or is an antiferromagnet in 82 of 96, made strong magnets' net moments 14% too large on average, and gave moments to 13 of 22 that have no magnetic order. Its competing phases and elements may have used any of our builds. Put on one zero, their energies agreed within 0.13 meV per atom in nine of ten, but about one magnetic run in fifty ended in another state."}, "notes": ["The moments are spins alone, and a site's is that within a sphere whose radius is about 0.4 of its atom's shortest bond.", "A label such as Mn1 counts that element's sites, in the structure's order.", "The polarisation is averaged over about 0.1 eV.", "Without a U, r²SCAN can turn an insulating sulfide or selenide with moments into a metal, as r²SCAN did GaV₄S₈ in our tests, though most such metals had no gap in HSE06 either.", "r²SCAN can give a metal moments that are too large, or that the real one lacks, and can choose the wrong order."], "caution": "Some of these results are doubtful; see the notes after them.", "structure": {"cell": {"a": 7.49, "c": 36.616}, "sites": [["Cu", "3a", 0, 0, 0.0001], ["Mn", "3a", 0, 0, 0.1249], ["Mn", "3a", 0, 0, 0.4996], ["Mn", "3a", 0, 0, 0.6246], ["Cr", "3a", 0, 0, 0.3139], ["Cr", "3a", 0, 0, 0.812], ["Cr", "9b", 0.1654, 0.8346, 0.3944], ["Cr", "9b", 0.1654, 0.8346, 0.8967], ["Se", "3a", 0, 0, 0.1931], ["Se", "3a", 0, 0, 0.4316], ["Se", "3a", 0, 0, 0.6921], ["Se", "3a", 0, 0, 0.934], ["Se", "9b", 0.1526, 0.8474, 0.2696], ["Se", "9b", 0.1529, 0.8471, 0.7684], ["Se", "9b", 0.1767, 0.8233, 0.0218], ["Se", "9b", 0.1807, 0.8193, 0.5227]], "relaxed_in": "r²SCAN", "starting_structure": "a guess, made by putting other elements into another crystal's structure, and relaxing or resizing it with learned potentials"}, "values": {"magnetic_order": "ferromagnetic", "kind_of_order_is_decided_in_this_method": true, "net_moment_μB_per_formula_unit": 38.0, "magnetisation_T": 0.75, "site_moments_μB": {"Cu": -0.16, "Mn1": 4.18, "Mn2": 4.19, "Mn3": 4.15, "Cr1": 2.98, "Cr2": 3.05, "Cr3": 3.01, "Cr4": 3.02, "Se1": -0.11, "Se2": -0.11, "Se3": -0.11, "Se4": -0.14, "Se5": -0.11, "Se6": -0.11, "Se7": -0.14, "Se8": -0.1}, "spin_polarisation_at_fermi_level_percent": 100, "whole_band_gap_of_the_insulating_spin_eV": 1.65, "list_of_orders": [{"order": "parallel spins", "energy_meV_per_magnetic_atom": 0}, {"order": "spins opposed in all of the Cr1–Cr3 pairs at 3.64 Å, all of the Cr1–Cr4 pairs at 3.76 Å, none of the Cr2–Cr4 pairs at 3.77 Å and none of the Cr2–Mn2 pairs at 4.39 Å", "energy_meV_per_magnetic_atom": 14.2}, {"order": "spins opposed in none of the Cr1–Cr3 pairs at 3.64 Å, none of the Cr1–Cr4 pairs at 3.76 Å, none of the Cr2–Cr4 pairs at 3.77 Å and all of the Cr2–Mn2 pairs at 4.39 Å", "energy_meV_per_magnetic_atom": 16.7}, {"order": "Cr opposed to Mn (spins opposed in none of the Cr1–Cr3 pairs at 3.64 Å, none of the Cr1–Cr4 pairs at 3.76 Å, none of the Cr2–Cr4 pairs at 3.77 Å and all of the Cr2–Mn2 pairs at 4.39 Å)", "energy_meV_per_magnetic_atom": 50}]}, "ground_state": {"method": "r²SCAN", "program": "dft", "energy_above_hull_meV_per_atom": 0}, "notes_on_the_results": {"notes": ["By their coarse meshes of k-points, the list's energies can be several meV off.", "This is the lowest state found from 52 collinear starts. The list's distances and energies, per Mn or Cr atom, are from rougher runs with fewer k-points, on the structure relaxed from parallel spins. With the two compared states relaxed and with the full k-points, the best other state lies 13.7 meV per Mn or Cr atom higher. The list leaves out further states, from +17.1 up.", "The Mn ions lie on a symmetry axis and, by a rough count from the net moment, may have their d level partly filled, and no run started from a Jahn–Teller distortion that alternates from ion to ion. So r²SCAN could have missed a gap that needs such a distortion, or an order of the orbitals or charges.", "The ground state's Fermi level lies about 0.3 eV below a gap of about 0.5 eV, with 1 hole between them for every 28 atoms. It is a half-metal, with its gap in the minority spin."]}}